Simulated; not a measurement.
{"reaction": "WOCl4 + HN(CH3)2 → WO(N(CH3)2)Cl3 + HCl", "what": "Protolysis in the gas: the N(CH3)2 of HN(CH3)2 takes the place of Cl on W, and that leaves with its H.", "about": "One reaction of two uncharged molecules in the gas. The first is a precursor for atomic layer or chemical vapour deposition, a fragment of one or the product of its earlier exchanges, and the other a co-reactant, etchant, by-product or radical that it may meet. Such reactions run where doses overlap, and are only analogues of those on a surface. The reaction was listed by rule, so the same pair may react faster in another way, and its molecules may never have been made. Each is taken as a monomer, though some, such as BH3 and many of Al's, dimerise. Formulas show which atoms are joined, and no multiple bonds.", "method": {"program": "PySCF 2.15.1, in Gaussian basis sets with density fitting. Elements beyond Kr have scalar-relativistic core potentials, and lighter ones no relativity.", "search": "The learned potential OrbMol-v2 searched each molecule's shapes, conformers and spins. It sought the path from random guesses with the bonds half made, and by drawing the free molecules together, and followed each saddle down on both sides. Isomers of one complex are taken to interconvert freely.", "structures": "The lowest few forms of each molecule and the lowest path's saddles were relaxed in ωB97X-D3(BJ), in def2-TZVP with def2-SVP on C and H. So were that path's intermediates, and the reactants' complex and the deepest one where the potential binds them by over 34 kJ/mol, in one whole spin. That functional also gave the harmonic vibrations (by finite differences), the dipoles, the Mayer bond orders and the Hirshfeld charges, whose free atoms are spherical, spin-restricted Hartree–Fock ones.", "energies": "Single points on those structures in def2-TZVPD, with no counterpoise correction. ωB97M-V is the main method, and each molecule has the spin that is lowest in it. Open shells are unrestricted, and so is a singlet saddle, pair's complex or molecule with a partly filled d shell, where ωB97X-D3(BJ) finds that lower. Those states were tested for stability only in that functional, from which the others start. The d⁰ molecules of Cr, Ru and Os were tested too, unless a doubt says otherwise, but are taken as open shells only where all four functionals prefer that by 8 kJ/mol or more, since exact exchange favours it. Other singlet molecules are restricted and untested. r²SCAN has no exact exchange, and usually puts barriers too low. Spin–orbit coupling is left out, but for the levels of free O, OH and halogen atoms, which are from separate first-order PBE0 runs in our DFT code.", "CCSD(T)": "On restricted Hartree–Fock orbitals with a frozen core, in def2-TZVPP, plus MP2's change on going to def2-QZVPP. It isn't extrapolated to a complete basis. Transition metals' outer s and p shells, and the d shells of Ga to Br and In to I, are correlated in these valence bases with no counterpoise correction, which overbinds their saddles and complexes (by up to 26 kJ/mol, or 39%, in a few tests in MP2).", "thermal_terms": "Ideal gases at 1 bar, of rigid rotors with unscaled harmonic vibrations, each in one conformer. The entropy of modes under about 100 cm⁻¹ is damped by Grimme's formula. All the methods share these terms.", "rates": "Transition-state theory from the free reactants over each saddle, with Eckart's tunnelling. That is in series with their meeting, as hard spheres 5 Å across, and with the products' parting, by detailed balance with such a meeting (or for a single product, with its falling apart at kT/h). They're forward rates, in the limit of high pressure, with any complex in a steady state. An error of 10 kJ/mol changes one eightfold at 300 °C. The shared entropies' error can be tenfold too, and isn't in the spread."}, "known_errors": ["Against measurements on small molecules, ωB97M-V missed three of our five marks. Its reaction enthalpies are off by 7 kJ/mol on average (8%) in 27 cases with no transition metal, which passed, and by 20 (24%) in 14 with one, which missed. Its 16 rates of abstraction are off threefold on average, which passed. Its 12 other rates are off twentyfold, and their changes between like cases by 106%, which missed. The worst are its only two of transition metals: Ti(NMe2)4 with NH3 is ten million times too slow, for no known reason, and Fe(CO)4 with H2, which changes spin, 20,000 times too fast. Its 20 activation energies are off by 7 kJ/mol (42%), which missed. In that order CCSD(T), which lacks that Ti case, is off by 6%, 16%, elevenfold, eightfold and 21%. Four more cases have no calculated rate. Nearly all the rates are of silanes and germanes, and none is of Mo, W, Ru, Rh or Ir, nor of an exchange between centres, a silylation, an addition to an oxo or a transfer of O.", "In 47 random cases with a rate, most of them small, a separate search from other random starts gave one over ten times higher in 1 (2%), by 300,000 times, and over ten times lower in 2.", "DFT refines only the potential's lowest saddle for a stage, unless that fails. "], "molecules": {"WOCl4": {"spin": "singlet", "reacting_bonds": ["W–Cl 2.28 Å, order 1.10"], "charges_e": ["W +0.69"], "dipole_D": 0.46, "symmetry_number": 4}, "HN(CH3)2": {"spin": "singlet", "reacting_bonds": ["H–N 1.01 Å, order 0.98"], "dipole_D": 1.07, "symmetry_number": 1}, "WO(N(CH3)2)Cl3": {"spin": "singlet", "reacting_bonds": ["W–N 1.89 Å, order 1.34"], "charges_e": ["W +0.68"], "dipole_D": 6.11, "symmetry_number": 1}, "HCl": {"spin": "singlet", "reacting_bonds": ["H–Cl 1.28 Å, order 0.99"], "dipole_D": 1.26, "symmetry_number": 1}}, "reaction_enthalpy_at_298_K_kJ_mol": {"ωB97M-V": -29.6, "PW6B95-D3(BJ)": -22.8, "PBE0-D3(BJ)": -25.2, "r²SCAN-D4": -22.1, "CCSD(T)": -43.9, "range": "21.8 kJ/mol, 76% of their mean size", "signs": "agree"}, "of_which_zero_point_kJ_mol": -12.4, "reaction_entropy_at_298_K_J_mol_K": -10.4, "ωB97M-V_reaction_free_energy_at_1_bar_kJ_mol": {"100 °C": -25.3, "200 °C": -23.7, "300 °C": -22.2, "400 °C": -20.7}, "paths": [{"whole_spin": "singlet", "tries": 128, "path": "The lowest found. A lower one may exist.", "stages": [{"saddle_between": "the reactants' complex and the products' complex, by descents on the potential, whose saddle is like this one", "imaginary_mode_cm-1": "654i", "enthalpy_over_the_free_reactants_at_298_K_kJ_mol": {"ωB97M-V": 24.1, "PW6B95-D3(BJ)": 26.2, "PBE0-D3(BJ)": 19.7, "r²SCAN-D4": 15.9, "CCSD(T)": 14.8, "range": "11.4 kJ/mol, 57% of their mean size", "signs": "agree"}, "of_which_zero_point_kJ_mol": -8.4, "entropy_at_298_K_J_mol_K": -172.9, "parting": ["W–Cl 2.87 Å, order 0.36", "H–N 1.50 Å, order 0.21"], "forming": ["W–N 2.05 Å, order 0.86", "H–Cl 1.43 Å, order 0.69"], "charge_on_the_first_reactants_atoms_e": -0.12, "structure_Å": "W 0.00 0.00 0.00; Cl 1.47 1.24 -1.24; Cl -1.97 0.73 -1.94; Cl -0.53 1.96 1.09; Cl 0.14 -1.73 -1.51; O 0.93 -0.71 1.19; C -2.94 0.18 1.12; H -2.70 0.39 2.18; H -3.05 1.14 0.59; H -3.89 -0.36 1.06; N -1.88 -0.63 0.51; H -2.19 -0.23 -0.91; C -1.93 -2.01 1.03; H -2.94 -2.42 0.88; H -1.70 -2.02 2.10; H -1.22 -2.66 0.50"}], "lowest_complexes_found": [{"what": "the reactants' complex", "enthalpy_over_the_free_reactants_at_298_K_kJ_mol": {"ωB97M-V": -107.4, "PW6B95-D3(BJ)": -102.1, "PBE0-D3(BJ)": -99.7, "r²SCAN-D4": -96.8, "range": "10.6 kJ/mol, 10% of their mean size", "signs": "agree"}, "entropy_at_298_K_J_mol_K": -177.1, "parting": ["W–Cl 2.32 Å, order 1.04", "H–N 1.02 Å, order 0.94"], "forming": ["W–N 2.47 Å, order 0.30", "H–Cl 2.72 Å, order 0.00"], "charge_on_the_first_reactants_atoms_e": -0.16}]}], "rates": {"°C": [100, 200, 300, 400], "log10_rate_constant_cm3_per_molecule_and_s": {"ωB97M-V": [-18.7, -17.9, -17.3, -16.8], "PW6B95-D3(BJ)": [-19.0, -18.1, -17.4, -16.9], "PBE0-D3(BJ)": [-18.1, -17.4, -16.9, -16.4], "r²SCAN-D4": [-17.6, -17.0, -16.5, -16.1], "CCSD(T)": [-17.4, -16.8, -16.4, -16.1], "range": [1.6, 1.3, 1.0, 0.8]}, "ωB97M-V_log10_chance_per_collision": [-9.3, -8.5, -7.9, -7.5], "ωB97M-V_limited_at_300_°C_by": "a saddle", "ωB97M-V_tunnelling_factor_at_the_highest_saddle": [1.3, 1.2, 1.1, 1.1]}, "run_times": ["search over shapes, conformers and spins, with the learned potential OrbMol-v2, 4 runs (2 to 14 atoms): 10 to 52 s each on 4 vCPUs (AMD EPYC).", "ωB97X-D3(BJ) relaxations and vibrations, and single points in four functionals, in PySCF, 2 runs (6 to 14 atoms): 356 to 1,181 s each on 8 vCPUs (AMD EPYC).", "ωB97X-D3(BJ) relaxations and vibrations, and single points in four functionals, in PySCF, 2 runs (2 to 10 atoms): 8 to 95 s each on 4 vCPUs (AMD EPYC).", "search for a reaction's path, with the learned potential OrbMol-v2, 2 runs (16 atoms): 406 to 481 s each on 16 vCPUs (AMD EPYC).", "ωB97X-D3(BJ) saddle search and vibrations, and single points in four functionals, in PySCF (16 atoms): 894 s on 16 vCPUs (AMD EPYC).", "ωB97X-D3(BJ) relaxation of a complex, its vibrations, and single points in four functionals, in PySCF (16 atoms): 1,429 s on 16 vCPUs (AMD EPYC).", "CCSD(T) in a triple-zeta basis, and MP2 in that and a quadruple-zeta one, in PySCF, 2 runs (14 to 16 atoms): 2,910 to 6,656 s each on 32 vCPUs (AMD EPYC).", "CCSD(T) in a triple-zeta basis, and MP2 in that and a quadruple-zeta one, in PySCF (6 atoms): 892 s on 8 vCPUs (AMD EPYC).", "CCSD(T) in a triple-zeta basis, and MP2 in that and a quadruple-zeta one, in PySCF, 2 runs (2 to 10 atoms): 4 to 91 s each on 4 vCPUs (AMD EPYC)."]}